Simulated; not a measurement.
{"formula": "Ba2Pt7O18", "space_group": "P-1", "property": "orbital make-up of the electronic states", "method": {"name": "r²SCAN, with Löwdin's projections of the states", "program": "our DFT code", "known_error": "In our tests on 61 crystals, our DFT code and VASP agreed within 0.05 eV on a centre and 1 point on a share nine times in ten, but another choice of orbitals often changes a share by 10 to 60% of itself, and typically moves a centre by 0.1 eV, or by 0.3 for an early metal's d and 0.7 for a metal's p."}, "notes": ["Our DFT code projects the states on free atoms' orbitals, made orthogonal by Löwdin's method, and our own script averages over energy, so counts and shares are approximate.", "A shell's centre is the mean energy of the middle 80% of its filled states, over all its element's atoms, and its marks are the means around their 10% and 90% points. Its count includes its share of the bonds, so a formally empty shell has one too.", "What a shell has below the lowest energy that is counted, as in the 2s bands of N, O and F, is left out, so its count can be short.", "Energies are from the valence-band top, and states are counted down to −12 eV, or −17 for Ba 5p. A shell may have gaps between its marks, so its centre is a mean and needn't be a level. Weight in a distant band can pull a mark far out, and the centre too.", "The shares of the highest filled and the lowest empty state are means over any states that are degenerate with them. Those within 0.3 eV can differ, since a flatter band nearby can outweigh that state.", "The rest of the states lies in shells that aren't named, such as most elements' outer s, or in no orbital, as between the atoms. Most metals' empty p shells aren't projected on, so their neighbours' counts and shares take in part of that weight.", "The empty d shell of Ba is projected on for the shares, and not for the counts.", "The d shell of Ba is wide enough to take in part of the neighbours' states, so its weight in the filled states can be too high.", "These states are calculated without spin–orbit coupling, which would split Ba 5p and Pt 5d, and could mix or swap the make-up of the band edges.", "The remaining notes are on the crystal's structure and ground state.", "Where the moments lie on non-metals, the gap in r²SCAN can be far narrower than a hybrid functional's.", "r²SCAN can choose the wrong magnetic order, or give one to a crystal that really has none."], "caution": "The crystal's structure or ground state is in some doubt; see the notes after the results.", "structure": {"cell": {"a": 6.786, "b": 7.109, "c": 7.531, "alpha": 92.39, "beta": 95.78, "gamma": 114.37}, "sites": [["Ba", "2i", 0.3174, 0.689, 0.121], ["Pt", "1a", 0, 0, 0], ["Pt", "2i", 0.174, 0.3796, 0.6958], ["Pt", "2i", 0.1873, 0.8724, 0.6798], ["Pt", "2i", 0.4019, 0.2861, 0.3867], ["O", "2i", 0.0821, 0.2808, 0.9282], ["O", "2i", 0.085, 0.5983, 0.7737], ["O", "2i", 0.0973, 0.1098, 0.2619], ["O", "2i", 0.1173, 0.7791, 0.4266], ["O", "2i", 0.2726, 0.9969, 0.9317], ["O", "2i", 0.2948, 0.1739, 0.6198], ["O", "2i", 0.3092, 0.511, 0.4763], ["O", "2i", 0.4725, 0.5606, 0.8164], ["O", "2i", 0.4946, 0.9238, 0.6729]], "relaxed_in": "r²SCAN", "starting_structure": "a guess, made by putting other elements into another crystal's structure, and relaxing or resizing it with learned potentials"}, "values": {"filled_shells": {"Ba 5p": {"electrons_per_atom": 5.9, "centre_eV": -10.8, "lower_mark_eV": -10.9, "upper_mark_eV": -9.2}, "Pt 5d": {"electrons_per_atom": 7.5, "centre_eV": -4.41, "lower_mark_eV": -7.6, "upper_mark_eV": -0.9}, "O 2p": {"electrons_per_atom": 4.9, "centre_eV": -3.85, "lower_mark_eV": -7.4, "upper_mark_eV": -0.9}}, "shares_within_0.3_eV_of_the_valence_band_top_percent": {"O 2p": 59, "Pt 5d": 37, "Ba 5d": 1, "the rest": 3}, "shares_within_0.3_eV_of_the_conduction_band_bottom_percent": {"O 2p": 61, "Pt 5d": 35, "Ba 5d": 1, "the rest": 3}, "shares_of_the_highest_filled_state_percent": {"O 2p": 58, "Pt 5d": 38, "Ba 5d": 1, "the rest": 3}, "shares_of_the_lowest_empty_state_percent": {"O 2p": 63, "Pt 5d": 33, "Ba 5d": 1, "the rest": 3}}, "ground_state": {"method": "r²SCAN", "program": "our DFT code", "energy_above_hull_meV_per_atom": 0, "magnetic_order": "ferrimagnetic", "kind_of_order_is_decided_in_this_method": false}, "notes_on_the_results": {"notes": ["The highest energy at which Ba 5p holds most of the states is −10.65 eV, and the next band begins 2.30 eV above that.", "The remaining notes are on the crystal's structure and ground state.", "The magnetic order is undecided, since the lowest states are too close to rank with confidence."]}, "run_times": {"this_property": ["Our DFT code, r²SCAN single point with density of states, 2 runs (27 atoms, 180 k-points, 648-point k-mesh for the density of states, spin-polarised): 15 to 21 min each on 16 vCPUs (AMD EPYC).", "Of these, the runs added for the analysis of the shells (methods run: r²SCAN) used 5.5 vCPU-hours.", "Of these, the runs added for the analysis of the band edges (methods run: r²SCAN) used 4.1 vCPU-hours.", "A calculation may also rest on runs that weren't added for it."]}}